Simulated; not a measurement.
{"formula": "Ac5TlAl5", "space_group": "P-6m2", "property": "Bader charges", "method": {"name": "r²SCAN, with Bader's analysis of the density", "program": "our DFT code", "known_error": "In our tests on over 100 crystals, our DFT code's and VASP's mean charges of an element differed by 0.01 e in the median, and by about 0.3 e at most, in perchlorates, where our DFT code's match a calculation with all the electrons."}, "notes": ["Sites are numbered by element in the order of the structure's list, and are given only where an element's atoms differ by 0.05 e or more.", "A Bader charge is not an oxidation state: in a salt it's usually smaller, and in an alloy it also counts how the atoms share the space.", "Our own script averages the atoms' charges, and gives any maximum of the density on a bond between two like atoms of a non-metal or metalloid to those atoms.", "Electrons between the atoms, as in an electride, count as an atom's unless the density has a maximum there.", "The values leave out spin–orbit coupling."], "values": {"mean_charges_e": {"Ac": 1.15, "Tl": -1.87, "Al": -0.78}, "charges_of_unlike_sites_e": {"Ac1": 1.2, "Ac2": 1.16, "Ac3": 1.11, "Al1": -1.05, "Al2": -0.6}, "mean_basin_volumes_Å3": {"Ac": 30.6, "Tl": 45.6, "Al": 25.0}}, "structure": {"cell": {"a": 5.868, "c": 10.853}, "sites": [["Ac", "1a", 0, 0, 0], ["Ac", "2h", "1/3", "2/3", 0.3242], ["Ac", "2i", "2/3", "1/3", 0.2059], ["Tl", "1c", "1/3", "2/3", 0], ["Al", "2g", 0, 0, 0.3025], ["Al", "3k", 0.826, 0.174, 0.5]], "relaxed_in": "r²SCAN", "starting_structure": "a guess, made by putting other elements into another crystal's structure, and relaxing or resizing it with learned potentials"}, "ground_state": {"method": "r²SCAN", "program": "our DFT code", "energy_above_hull_meV_per_atom": 25, "magnetic_order": "none"}, "run_times": {"this_property": ["Our DFT code, r²SCAN single point with Bader charges (11 atoms, 405 k-points): 71 s on 4 vCPUs (Intel Xeon)."]}}